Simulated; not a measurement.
{"formula": "Zr3Mn2Ag", "space_group": "P4/mmm", "property": "magnetocrystalline anisotropy and orbital moments", "method": {"name": "r²SCAN with spin–orbit coupling, in the projected form, by second variation, summed by tetrahedra", "program": "dft", "known_error": "On 20 ferromagnetic metals in our tests, given their measured structures and orders, it had the measured easy direction for 16 and the anisotropy constant within a factor of two for 10, but another order can reverse its sign. r²SCAN has no unique form for spins that can tilt. On 60 random magnets with small cells, in the DFT code but with smearing, older PAW data and coarser k-meshes, the spin–orbit part in its multicollinear form, which we trust less, differed from the projected form's by a median of 21%, and had the other sign for 6. In the projected form, second variation came within 10% of self-consistent runs for 56 of the 58 of those that had both."}, "notes": ["The anisotropy field is 2K/M, the magnetic hardness is √(K/μ₀M²), and the bound on the energy product is for a coercivity as large as that field.", "The anisotropy is for 0 K, and includes the dipolar energy. We haven't tested the orbital moments against measurements.", "An element's sites are numbered as they come in the structure.", "The remaining notes are on the crystal's structure and ground state.", "r²SCAN can give a metal moments that are too large, or that the real one lacks, and can choose the wrong order.", "r²SCAN's large moments on Mn made several metals' volumes over 5% too large in our tests."], "caution": "The crystal's structure or ground state is in some doubt; see the notes after the results.", "structure": {"cell": {"a": 3.11, "c": 11.988}, "sites": [["Zr", "1a", 0, 0, 0], ["Zr", "2g", 0, 0, 0.3234], ["Mn", "2h", 0.5, 0.5, 0.1652], ["Ag", "1d", 0.5, 0.5, 0.5]], "relaxed_in": "r²SCAN", "starting_structure": "a guess, made by putting other elements into a known structure and scaling its cell"}, "values": {"anisotropy_constant_MJ_per_m3": 0.34, "anisotropy_energy_meV_per_magnetic_atom": 0.12, "easy_axis": "c", "direction_is_clear_of_the_k_point_error": true, "anisotropy_field_T": 1.7, "magnetic_hardness_parameter": 1.31, "bound_on_the_energy_product_kJ_per_m3": 49, "spin_magnetisation_T": 0.49, "orbital_moments_μB": {"spins along c": {"Zr1": -0.03, "Zr2": -0.02, "Mn": -0.005}, "spins along a": {"Zr1": -0.016, "Zr2": -0.012, "Mn": -0.001}}}, "ground_state": {"method": "r²SCAN", "program": "dft", "energy_above_hull_meV_per_atom": 91, "magnetic_order": "ferrimagnetic", "kind_of_order_is_decided_in_this_method": false}, "notes_on_the_results": {"notes": ["Spin–orbit coupling is added to the collinear state by second variation. In r²SCAN the spin moments within atomic spheres are Zr1 −0.65, Zr2 −0.49, Mn 3.72 μB. The magnetic atoms are taken to be those of Mn.", "The easy axis is c. Spins at right angles to it, along a, cost 0.122 meV per magnetic atom more, so K = 0.336 MJ/m³, to within about 0.011 from the k-points and how they are summed.", "In meV per magnetic atom, the energy along a less that along c is made of +0.219 from spin–orbit coupling in second variation with smearing, +0.002 from removing the smearing and −0.099 from the dipolar fields between the atoms (without a sample's shape). Half the change in each element's spin–orbit energy is Zr +0.213, Mn −0.032, Ag +0.034. That splits what two elements cause together equally between them, and would add up to the first part if second order were exact.", "Orbital moments are means over a site's atoms, projected on orthogonalised (Löwdin) atomic orbitals, in second variation, and positive where parallel to the atom's spin.", "The dipolar part is summed over the spin density of the run without spin–orbit coupling. It leaves out each atom's field on itself, taking an atom to be all the points that lie nearest to it.", "In its projected form, r²SCAN sees the spin density only along the direction that is being tested, so a tilt of the spins away from that direction has no exchange field.", "The finest k-mesh has 3,456 points. The directions' energies are summed on it by tetrahedra, which have no smearing but converge more slowly with the k-mesh. The density, the spin and orbital moments and the elements' shares have a Gaussian smearing of 0.1 eV. The PAW data and the cutoff, of 528 eV, are the defaults of the DFT code.", "The remaining notes are on the crystal's structure and ground state.", "The crystal's relaxation moved far from the starting structure.", "The magnetic order is undecided, since the lowest states are too close to rank with confidence."]}, "run_times": {"this_property": ["r²SCAN single point (6 atoms, 432 k-points, spin-polarised): 32 s on 4 vCPUs (Intel Xeon).", "NumPy and SciPy, dipolar sum over the spin density: 6 s on 4 vCPUs (Intel Xeon).", "r²SCAN single point with force-theorem magnetic anisotropy, continued from the converged state (6 atoms, 432 k-points, 3,456-point k-mesh for the non-self-consistent bands, spin-polarised): 4.8 min on 4 vCPUs (Intel Xeon).", "Together these used 22 vCPU-minutes."]}}